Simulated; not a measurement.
{"formula": "Rb2HPO3", "space_group": "Pnma", "property": "Bader charges", "method": {"name": "r²SCAN, with Bader's analysis of the density", "program": "our DFT code", "known_error": "In our tests on over 100 crystals, our DFT code's and VASP's mean charges of an element differed by 0.01 e in the median, and by about 0.3 e at most, in perchlorates, where our DFT code's match a calculation with all the electrons."}, "notes": ["A Bader charge is not an oxidation state: in a salt it's usually smaller, and in an alloy it also counts how the atoms share the space.", "Our own script averages the atoms' charges, and gives any maximum of the density on a bond between two like atoms of a non-metal or metalloid to those atoms.", "The remaining notes are on the crystal's structure and ground state.", "The gap in r²SCAN is typically 20 to 30% too narrow, by our tests."], "values": {"mean_charges_e": {"Rb": 0.88, "H": -0.65, "P": 3.65, "O": -1.59}, "mean_basin_volumes_Å3": {"Rb": 26.6, "H": 12.6, "P": 3.8, "O": 18.9}}, "structure": {"cell": {"a": 7.779, "b": 6.161, "c": 10.543}, "sites": [["Rb", "4c", 0.0122, 0.25, 0.2248], ["Rb", "4c", 0.1634, 0.25, 0.5794], ["H", "4c", 0.0437, 0.25, 0.9414], ["P", "4c", 0.2261, 0.25, 0.9187], ["O", "4c", 0.3082, 0.25, 0.05], ["O", "8d", 0.2391, 0.5433, 0.3442]], "relaxed_in": "r²SCAN", "starting_structure": "a guess, made by putting other elements into another crystal's structure, and relaxing or resizing it with learned potentials"}, "ground_state": {"method": "r²SCAN", "program": "our DFT code", "energy_above_hull_meV_per_atom": 0, "magnetic_order": "none"}, "run_times": {"this_property": ["Our DFT code, r²SCAN single point with Bader charges (28 atoms, 72 k-points): 12 s on 16 vCPUs (Intel Xeon)."]}}